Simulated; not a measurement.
{"series": "Pairs of O on a site of C with a defect on a site of Si in 4H-SiC, at the charge -1", "what_changes": "the partner", "about": "These values are gathered from the members' own records, and the series may have further members that aren't given here. A pair of members is compared in the methods that have both. The methods disagree on it if two put it in opposite orders, each by more than any stated margin, and it's otherwise too close to tell if one is within that margin. Signs are counted likewise. A percentage is null where the mean size is within the margin. Agreement between methods doesn't show that they're right.", "quantities": [{"quantity": "the relaxation volume with the Fermi level tied to the valence band's edge, in Å³", "methods_and_checks": ["Plane-wave PAW DFT, from supercells' stresses, with each method on its own lattice. Against measurements, and as a share of their mean size, HSE06 missed the volumes of 12 dopants in Si, Ge, GaAs and diamond by 20% on average, the pressure shifts of 16 levels in Si, Ge, GaAs and InP by 19%, and the traceless dipoles of 6 defects in Si and diamond by 26%, with every clear sign right. Most of those levels' shifts are largely the band's own. No other host was checked, and so no oxide or nitride."], "members": [{"member": "Al on a site of Si", "HSE06": 5.7, "DD-r²SCAN": 5.7, "r²SCAN": 5.7}, {"member": "Ga on a site of Si", "HSE06": 6.8, "DD-r²SCAN": 6.8, "r²SCAN": 6.7}, {"member": "Mg on a site of Si", "HSE06": 7.3, "DD-r²SCAN": 7.2, "r²SCAN": 7.2}, {"member": "Sc on a site of Si", "HSE06": 11.1, "DD-r²SCAN": 11.2, "r²SCAN": 11.1}, {"member": "a vacancy of Si", "HSE06": 0.0, "DD-r²SCAN": -0.1, "r²SCAN": -0.1}], "agreement": {"margin": 0.7, "all methods": {"on_each_member's_sign": {"agree": 4, "disagree": 0, "too_close_to_tell": 1}, "on_each_pair's_order": {"agree": 9, "disagree": 0, "too_close_to_tell": 1}}, "DD-r²SCAN against HSE06": {"on_each_member's_sign": {"agree": 4, "disagree": 0, "too_close_to_tell": 1}, "on_each_pair's_order": {"agree": 9, "disagree": 0, "too_close_to_tell": 1}, "mean_difference": -0.02, "mean_absolute_difference_as_percent_of_the_mean_size": 1.0, "mean_absolute_difference_in_changes_between_members_as_percent_of_their_mean_size": 2.1}, "r²SCAN against HSE06": {"on_each_member's_sign": {"agree": 4, "disagree": 0, "too_close_to_tell": 1}, "on_each_pair's_order": {"agree": 9, "disagree": 0, "too_close_to_tell": 1}, "mean_difference": -0.06, "mean_absolute_difference_as_percent_of_the_mean_size": 1.0, "mean_absolute_difference_in_changes_between_members_as_percent_of_their_mean_size": 1.3}}}]}